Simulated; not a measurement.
{"material": "Fm-3m HoAs(100) on F-43m InP(100)", "family": "metals on semiconductors and insulators", "design": {"substrate": "InP", "film": "HoAs", "fit": 1}, "method": "One abrupt interface between two stoichiometric slabs in vacuum, at 0 K, with the film strained to the substrate. Indices are on the axes of each space group's standard setting. Each crystal was relaxed beforehand in r²SCAN+rVV10 in VASP. The learned potential PET-MAD ranked its faces and endings, and with D3 chose the arrangement, and but for magnetic metals and some other magnets set the film's thinning and inner displacements and each slab's far face, which DFT holds as they are. r²SCAN+rVV10 in our DFT code (PAW, 480 eV, dipole correction) relaxed up to 6 Å on each side of the interface, and the same atoms of each slab alone, for up to three pairs of endings. The values are those of the pair with the highest work of separation less the cost of its two cuts, which is the potential's less what the bare slabs gain in DFT. Band edges are those of the unstrained bulk crystals in HSE06, plus any spin–orbit shift from r²SCAN in VASP, lined up by the atoms' potentials in each slab's middle, and followed to the interface along any field there.", "check_against_measurements": {"summary": "The barriers were compared with published measurements on 249 pairs, whatever face was measured and with a pair's two barriers related by its measured gap, and were 0.45 eV off for electrons and 0.53 for holes (root mean square), with the largest misses on wide gaps. Their differences between two substrates under one metal beat predicting none, though for electrons only narrowly without the gaps of over 5 eV, but those between two metals on one substrate didn't: they were 0.44 eV off against 0.38, though 70% of those measured at 0.2 eV or more had the right sign. The works were compared with those of 62 pairs, mostly from liquid drops on ceramics or glass and then raised by 28% (the median by which the solid metals' calculated surface energies exceed their liquids' measured surface tensions), and were 0.76 J/m² too high on average, most of all on nitrides, SiC and diamond, and their differences were worse than predicting none (1.04 against 0.54 J/m²). The dipole is unchecked. Where two metals' barriers were calculated to differ by 0.65 eV or more, the measured difference was typically a third of that, so a ranking of metals is the calculation's, and may not hold in real contacts. The 25 electron barriers that were calculated at 0.6 eV or less, with 1.5 eV or more for holes, were 0.5 eV too low on average. About a fifth of the library was added after this comparison: most of its magnets, ordered alloys and semimetals, every crystal of over 24 atoms, and those with Pr, Nd or a noble gas. Eleven electron barriers with those metals, seven of them Cr's, were then 0.77 eV off, or 0.43 without Cr on BN, which was 2.2 eV too low. Three more were stopped unfinished.", "properties": {"electron barrier": {"bar": "missed, with an error in a change of substrate of 0.63 eV, against a bar of 0.40 and 1.31 for predicting no change", "least_change_taken_as_resolved": "0.65 eV"}, "hole barrier": {"bar": "missed, with an error in a change of substrate of 0.80 eV, against a bar of 0.40 and 1.71 for predicting no change", "least_change_taken_as_resolved": "0.8 eV"}}, "failed": {"a barrier's change between two metals on one substrate": "an error of 0.44 eV, against a bar of 0.40 and 0.38 for predicting no change", "work of separation": "an error in a change of 1.04 J/m², against a bar of 0.45 and 0.54 for predicting no change"}}, "known_limit": "Against measurements of liquid metals on crystals with a gap, this method's works of separation did worse than predicting no change. They are those of ideal, clean faces, and can be many times the measured ones, above all on diamond, SiC and nitrides. Where our DFT code holds a lanthanide's 4f shell in the core, it uses pslibrary's PAW files with an added f projector. That projector was set by agreement with VASP, so a repeat in VASP isn't wholly independent. Our DFT code often warns that a k-mesh, which is shifted off Γ, lacks the crystal's symmetry. For 107 bulk crystals with that warning, the HSE06 gaps were within 0.1 eV of VASP's. Its effect on the slabs is untested.", "warnings": ["The 4f electrons of Ho are held in the core, as for a trivalent atom, by pslibrary's PAW files with an added f projector that was set by agreement with VASP.", "Nothing tests how far the two crystals would react in time, or whether this interface could be grown. Other faces, endings or oxygen contents can give very different values."], "caution": "Some of these results are doubtful; see the notes after them.", "substrate": {"formula": "InP", "space_group": "F-43m", "lattice_lengths_A": [5.886, 5.886, 5.886], "face": "(100)", "cells_in_the_ending": 2, "outer_planes_before_relaxing": "In, P₂ at 1.5 Å, In₂ at 2.9 Å", "on_the_relaxed_bare_face": "each element's outermost atom lies at a depth of 0.0 Å for In and 0.3 Å for P", "hse06_gap_eV": 1.38, "r2scan_rvv10_gap_without_spin_orbit_coupling_eV": 1.06, "spin_orbit_coupling_included": true, "bare_ionisation_energy_eV": 5.14, "bare_electron_affinity_eV": 3.76}, "film": {"formula": "HoAs", "space_group": "Fm-3m", "lattice_lengths_A": [5.763, 5.763, 5.763], "face": "(100)", "cells_in_the_ending": 1, "outer_planes_before_relaxing": "HoAs, HoAs at 2.9 Å", "on_the_relaxed_bare_face": "each element's outermost atom lies at a depth of 0.0 Å for As and 0.2 Å for Ho", "note": "The lattice lengths are the unstrained crystal's, and the bare levels the strained film's.", "bare_work_function_eV": 4.09}, "fit": "2 cells of HoAs(100) on 2 of InP(100), with [010] along [001], in 34.6 Å² and 48 atoms; the film is strained by +2.1% and +2.1% in the plane and −0.4% along its normal", "values": {"electron_barrier_eV": 0.84, "hole_barrier_eV": 0.54, "work_of_separation_J_per_m2": 1.28, "shortest_distance_across_A": 2.9, "interface_dipole_eV": -0.51}, "standard_errors": {}, "definitions": {"electron_barrier_eV": "The substrate's conduction edge less the Fermi level.", "hole_barrier_eV": "The Fermi level less the substrate's valence edge.", "work_of_separation_J_per_m2": "The energy to part the interface into two relaxed slabs, with the film still strained.", "shortest_distance_across_A": "The shortest distance between an atom of the substrate and one of the film.", "interface_dipole_eV": "How far joining raises the film's levels against the substrate's, from where a common vacuum level puts them."}, "search": ["the learned potential PET-MAD, with D3's dispersion, relaxed 32 placings of 2 pairs of endings, and has a work of separation of 1.28 J/m² for this one", "InP(100) is made neutral by a partly filled outer plane, and ends, before relaxing and in 2 cells of its face, in In, P₂ at 1.5 Å, In₂ at 2.9 Å", "HoAs ends, before relaxing and in one cell of its face, in HoAs, HoAs at 2.9 Å", "the potential has no spin, and was given Y in place of Ho"], "other_endings": ["in the same DFT with InP ending in P, In₂ at 1.5 Å, P₂ at 2.9 Å, which ranks 0.34 J/m² behind: electron barrier 0.93 eV, hole barrier 0.45 eV, dipole −2.04 eV and work of separation 1.28 J/m², with a bare ionisation energy of 6.58 eV for InP and As–P nearest across (its joined cell's furthest atom, of In, moved 0.92 Å; less sure, for a field in a slab, states deep in a bare slab's gap and the start of a reaction or of mixing)"], "bonding": "shortest distance across 2.90 Å (Ho–P, the film's atom first); contacts within 1.17 times their covalent radii and 0.7 Å of both atoms' shortest: Ho–P 5.8 per nm² at 2.90 Å, As–In 5.8 per nm² at 2.96 Å, Ho–In 5.8 per nm² at 3.16 Å", "structure": {"cell_A": [[4.162, 4.162, 0.0], [-4.162, 4.162, 0.0], [0.0, 0.0, 46.08]], "symbols": "In P P In In P P In In P P In In P P In In P P In In P P In In P P In In P P In Ho As Ho As Ho As Ho As Ho As Ho As Ho As Ho As", "substrate_atoms": 32, "positions_from_the_learned_potential_A": [[-0.0, 0.0, 6.78], [0.0, 5.95, 6.98], [0.0, 2.39, 6.99], [-2.08, 6.24, 8.54], [2.08, 6.24, 8.54], [-2.09, 4.16, 10.03], [2.09, 4.16, 10.03], [-0.0, 0.0, 11.49], [0.0, 4.16, 11.49], [-0.0, 6.24, 12.96], [0.0, 2.08, 12.96], [2.08, 2.08, 14.43], [-2.08, 2.08, 14.43], [-2.08, 4.16, 15.91], [2.08, 4.16, 15.91], [-0.0, 0.0, 17.38], [0.0, 4.16, 17.38], [-0.0, 6.24, 18.85], [0.0, 2.08, 18.85], [2.08, 2.08, 20.32], [-2.08, 2.08, 20.32], [-2.08, 4.16, 21.79], [2.08, 4.16, 21.79], [-0.0, 0.0, 23.26], [0.0, 4.16, 23.26], [0.0, 6.23, 24.73], [0.0, 2.09, 24.73], [-2.08, 6.24, 26.21], [-2.08, 2.08, 26.21], [-2.37, 4.16, 27.71], [2.37, 4.16, 27.71], [-0.0, 4.15, 28.35], [0.01, 6.25, 39.16], [2.09, 4.17, 39.3], [2.09, 4.17, 36.38], [0.01, 6.25, 36.35], [0.01, 6.22, 33.46], [2.12, 4.17, 33.49], [2.21, 4.17, 30.61], [0.0, 6.14, 30.56], [0.01, 2.09, 39.16], [-2.07, 4.17, 39.3], [-2.07, 4.17, 36.38], [0.01, 2.09, 36.35], [0.01, 2.13, 33.46], [-2.11, 4.17, 33.49], [-2.21, 4.17, 30.61], [0.0, 2.2, 30.56]], "relaxed_positions_A": [[-0.0, 0.0, 6.78], [0.0, 5.95, 6.98], [0.0, 2.39, 6.99], [-2.08, 6.24, 8.54], [2.08, 6.24, 8.54], [-2.09, 4.16, 10.03], [2.09, 4.16, 10.03], [0.0, 0.0, 11.49], [0.0, 4.16, 11.49], [0.0, 6.24, 12.96], [0.0, 2.08, 12.96], [2.08, 2.08, 14.43], [-2.08, 2.08, 14.43], [-2.08, 4.16, 15.91], [2.08, 4.16, 15.91], [0.0, 0.0, 17.38], [0.0, 4.16, 17.38], [0.0, 6.24, 18.85], [0.0, 2.08, 18.85], [2.08, 2.08, 20.32], [-2.08, 2.08, 20.32], [-2.08, 4.16, 21.79], [2.08, 4.16, 21.79], [0.0, 0.0, 23.26], [0.0, 4.16, 23.26], [0.0, 6.23, 24.74], [0.0, 2.09, 24.74], [-2.08, 6.24, 26.22], [-2.08, 2.08, 26.22], [-2.37, 4.16, 27.72], [2.38, 4.16, 27.72], [0.0, 4.16, 28.35], [0.0, 6.25, 39.11], [2.09, 4.17, 39.25], [2.09, 4.17, 36.33], [0.0, 6.25, 36.3], [0.0, 6.22, 33.44], [2.13, 4.17, 33.47], [2.2, 4.17, 30.62], [0.0, 6.15, 30.54], [0.0, 2.09, 39.11], [-2.08, 4.17, 39.25], [-2.08, 4.17, 36.33], [0.0, 2.09, 36.3], [0.0, 2.12, 33.44], [-2.12, 4.17, 33.47], [-2.19, 4.17, 30.62], [0.0, 2.18, 30.55]], "largest_force_eV_per_A": 0.015}, "notes_on_the_results": {"warnings": ["InP's bare levels, and so the dipole, are those of its partly filled plane, and may be far from a real surface's. So may the line-up, where the crystals hardly bond.", "HoAs has few states at its Fermi level, which its faces, strain or doping can therefore move, and it's calculated without spin–orbit coupling."]}, "run_times": ["structure search with the learned potential PET-MAD and D3 (48 atoms): 102 s on 16 vCPUs (Intel Xeon).", "r²SCAN+rVV10 potentials and edges of a bulk crystal in our DFT code (2 atoms): 13 s on 16 vCPUs (Intel Xeon).", "HSE06 band edges of a bulk crystal in our DFT code (2 atoms): 19 s on 16 vCPUs (Intel Xeon).", "r²SCAN+rVV10 relaxation of a slab in our DFT code, 5 runs (16 to 48 atoms): 33 to 139 s each on 16 vCPUs (AMD EPYC).", "r²SCAN+rVV10 single point of a slab in our DFT code, 5 runs (16 to 48 atoms): 47 to 254 s each on 16 vCPUs (AMD EPYC, Intel Xeon)."]}